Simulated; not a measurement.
{"series": "Adsorption of the hydrides of Ge, As, Se and Br on bare α-Al₂O₃(0001)", "what_changes": "the element", "about": "These values are gathered from the members' own records, and the series may have further members that aren't given here. A pair of members is compared in the methods that have both. The methods disagree on it if two put it in opposite orders, each by more than any stated margin, and it's otherwise too close to tell if one is within that margin. Signs are counted likewise. A percentage is null where the mean size is within the margin. Agreement between methods doesn't show that they're right.", "quantities": [{"quantity": "adsorption energy, in eV", "methods_and_checks": ["Plane-wave PAW DFT, with one adsorbate in a periodic slab's cell. A learned potential proposed the poses, r²SCAN+rVV10 relaxed the best, and the other functionals took its lowest structure, which they relaxed again on metals and left as it was elsewhere, so another form may be lower in them. Each value is for the lowest structure found in which the adsorbate stays whole, counted from the clean slab and the free adsorbate, and is negative for binding. A member that reacted in every start, or in effect in its lowest structure, is missing. Reactions weren't searched for and no barrier was calculated, so a member with no remark on a lower product may be only metastable too. Members can also differ in their cell, as each one's coverage shows, and unlike surfaces in their slab's thickness and in how fully they're ended."], "members": [{"member": "GeH4", "note": "0.7 per nm²; H partly bonded to the surface's Al at 1.90 Å; its class is unchecked against measurements", "r²SCAN+rVV10": -0.53, "rev-vdW-DF2": -0.47, "RPBE-D3": -0.49, "HSE06-D3": -0.64, "ωB97M-V": -0.52}, {"member": "AsH3", "note": "0.7 per nm²; As bonded to the surface's Al at 2.56 Å; its class is unchecked against measurements", "r²SCAN+rVV10": -0.79, "rev-vdW-DF2": -0.69, "RPBE-D3": -0.72, "HSE06-D3": -0.95, "ωB97M-V": -0.76}, {"member": "H2Se", "note": "0.7 per nm²; Se bonded to the surface's Al at 2.56 Å; the search also met a lower product of a reaction, at -1.68 eV in r²SCAN+rVV10; its class is unchecked against measurements", "r²SCAN+rVV10": -0.96, "rev-vdW-DF2": -0.89, "RPBE-D3": -0.92, "HSE06-D3": -1.07, "ωB97M-V": -0.87}], "agreement": {"margin": 0.05, "all methods": {"on_each_member's_sign": {"agree": 3, "disagree": 0}, "on_each_pair's_order": {"agree": 3, "disagree": 0}}, "rev-vdW-DF2 against r²SCAN+rVV10": {"on_each_member's_sign": {"agree": 3, "disagree": 0}, "on_each_pair's_order": {"agree": 3, "disagree": 0}, "mean_difference": 0.0767, "mean_absolute_difference_as_percent_of_the_mean_size": 10.1, "mean_absolute_difference_in_changes_between_members_as_percent_of_their_mean_size": 9.3}, "RPBE-D3 against r²SCAN+rVV10": {"on_each_member's_sign": {"agree": 3, "disagree": 0}, "on_each_pair's_order": {"agree": 3, "disagree": 0}, "mean_difference": 0.05, "mean_absolute_difference_as_percent_of_the_mean_size": 6.6, "mean_absolute_difference_in_changes_between_members_as_percent_of_their_mean_size": 7.0}, "HSE06-D3 against r²SCAN+rVV10": {"on_each_member's_sign": {"agree": 3, "disagree": 0}, "on_each_pair's_order": {"agree": 3, "disagree": 0}, "mean_difference": -0.127, "mean_absolute_difference_as_percent_of_the_mean_size": 16.7, "mean_absolute_difference_in_changes_between_members_as_percent_of_their_mean_size": 11.6}, "ωB97M-V against r²SCAN+rVV10": {"on_each_member's_sign": {"agree": 3, "disagree": 0}, "on_each_pair's_order": {"agree": 3, "disagree": 0}, "mean_difference": 0.0433, "mean_absolute_difference_as_percent_of_the_mean_size": 5.7, "mean_absolute_difference_in_changes_between_members_as_percent_of_their_mean_size": 18.6}}}]}